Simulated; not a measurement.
{"formula": "Ca3Pt7Si2", "space_group": "R-3m", "property": "Bader charges", "method": {"name": "r²SCAN, with Bader's analysis of the density", "program": "our DFT code", "known_error": "In our tests on over 100 crystals, our DFT code's and VASP's mean charges of an element differed by 0.01 e in the median, and by about 0.3 e at most, in perchlorates, where our DFT code's match a calculation with all the electrons."}, "notes": ["Sites are numbered by element in the order of the structure's list, and are given only where an element's atoms differ by 0.05 e or more.", "A Bader charge is not an oxidation state: in a salt it's usually smaller, and in an alloy it also counts how the atoms share the space.", "Our own script averages the atoms' charges, and gives any maximum of the density on a bond between two like atoms of a non-metal or metalloid to those atoms.", "Electrons between the atoms, as in an electride, count as an atom's unless the density has a maximum there.", "The values leave out spin–orbit coupling."], "values": {"mean_charges_e": {"Ca": 1.44, "Pt": -1.04, "Si": 1.47}, "charges_of_unlike_sites_e": {"Pt1": -0.8, "Pt2": -1.08}, "mean_basin_volumes_Å3": {"Ca": 13.3, "Pt": 22.6, "Si": 8.8}}, "structure": {"cell": {"a": 5.545, "c": 24.317}, "sites": [["Ca", "3a", 0, 0, 0], ["Ca", "6c", 0, 0, 0.1419], ["Pt", "3b", 0, 0, 0.5], ["Pt", "18h", 0.1672, 0.8328, 0.2594], ["Si", "6c", 0, 0, 0.3325]], "relaxed_in": "r²SCAN", "starting_structure": "a guess, made by putting other elements into another crystal's structure, and relaxing or resizing it with learned potentials"}, "ground_state": {"method": "r²SCAN", "program": "our DFT code", "energy_above_hull_meV_per_atom": 16, "magnetic_order": "none"}, "run_times": {"this_property": ["Our DFT code, r²SCAN single point with Bader charges (12 atoms, 450 k-points): 39 s on 4 vCPUs (AMD EPYC)."]}}